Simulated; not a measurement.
{"formula": "KSmSe4", "space_group": "P4/nbm", "property": "effective masses", "method": {"name": "r²SCAN+rVV10 without spin–orbit coupling or phonons, as the bare bands' conductivity masses, averaged over each edge's carriers at 300 K", "program": "Our DFT code and BoltzTraP2 26.3.1", "known_error": "We have no test with 4f electrons in the core, and in our tests against HSE06 with spin–orbit coupling, r²SCAN's mean masses were 8% off for the electrons of 12 semiconductors and 13% off for the holes of nine, which were mostly too light."}, "notes": ["A carrier's mass is the harmonic mean over directions.", "The distance to the next band is the least at one k-point, among the states within 0.1 eV of the edge.", "Real 4f levels, which are left out, can lie within the gap, and then take the place of a band edge.", "Coordinates of k are in the reciprocal axes of the conventional cell.", "The remaining notes are on the crystal's structure and ground state.", "Sm is calculated as trivalent, with its 4f electrons held in the core, so their moment and levels are left out. Its PAW file is pslibrary's, regenerated with an added f projector that was set by agreement with VASP.", "Sm's empty 4f level may really lie below the conduction band, and narrow the gap."], "caution": "The crystal's structure or ground state is in some doubt; see the notes after the results.", "structure": {"origin_choice": 2, "cell": {"a": 6.296, "c": 8.2}, "sites": [["K", "2a", 0.25, 0.25, 0], ["Sm", "2b", 0.25, 0.25, 0.5], ["Se", "8m", 0.1154, 0.8846, 0.2857]], "relaxed_in": "r²SCAN+rVV10", "starting_structure": "a guess, made by putting other elements into another crystal's structure, and relaxing or resizing it with learned potentials"}, "values": {"electron_mass_mₑ": 0.51, "electron_masses_by_direction_mₑ": {"in the ab plane": 0.35, "along c": 4.3}, "electron_density_of_states_mass_mₑ": 2.2, "effective_density_of_conduction_states_at_300_K_per_cm3": 8.2e+19, "conduction_bottom_at": "near k = (0.28, 0.28, 0.01)", "distance_to_the_next_conduction_band_eV": 0.34, "hole_mass_mₑ": 0.45, "hole_masses_by_direction_mₑ": {"in the ab plane": 0.3, "along c": 26}, "hole_density_of_states_mass_mₑ": 0.97, "effective_density_of_valence_states_at_300_K_per_cm3": 2.4e+19, "valence_top_at": "Γ", "distance_to_the_next_valence_band_eV": 0.7}, "ground_state": {"method": "r²SCAN+rVV10", "program": "our DFT code", "energy_above_hull_meV_per_atom": 0, "magnetic_order_without_4f_moments": "none"}, "notes_on_the_results": {"notes": ["The remaining notes are on the crystal's structure and ground state.", "At its size, the gap in r²SCAN+rVV10 is typically 20 to 40% too narrow, by our tests, and can be under half the real one."]}, "run_times": {"this_property": ["Our DFT code, r²SCAN+rVV10 single point with band energies, 2 runs (12 atoms, 64 k-points): 16 s (bands at 1 k-point) and 28 s (bands at 30 k-points) on 4 vCPUs (Intel Xeon).", "Our DFT code, r²SCAN+rVV10 single point with band energies, 5 runs (12 atoms, 64 k-points): from 12 s (bands at 252 k-points) to 49 s (bands at 320 k-points) on 16 vCPUs, summing to 2.1 min.", "BoltzTraP2, band interpolation and Boltzmann transport (12 atoms, 5 bands, 700 irreducible k-points): 21 s on 4 vCPUs (Intel Xeon).", "Together these used 39 vCPU-minutes."]}}